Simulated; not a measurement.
{"formula": "LaNi3Pt2", "space_group": "Cmmm", "property": "orbital make-up of the electronic states", "method": {"name": "r²SCAN, with Löwdin's projections of the states", "program": "our DFT code", "known_error": "In our tests on 61 crystals, our DFT code and VASP agreed within 0.05 eV on a centre and 1 point on a share nine times in ten, but another choice of orbitals often changes a share by 10 to 60% of itself, and typically moves a centre by 0.1 eV, or by 0.3 for an early metal's d and 0.7 for a metal's p."}, "notes": ["Our DFT code projects the states on free atoms' orbitals, made orthogonal by Löwdin's method, and our own script averages over energy, so counts and shares are approximate.", "A shell's centre is the mean energy of the middle 80% of its filled states, over all its element's atoms, and its marks are the means around their 10% and 90% points. Its count includes its share of the bonds, so a formally empty shell has one too.", "Energies are from the Fermi level, and states are counted down to −12 eV, or −17 for La 5d. A shell may have gaps between its marks, so its centre is a mean and needn't be a level. Weight in a distant band can pull a mark far out, and the centre too.", "Densities of states are of both spins, and are converged to about 5%, except beside narrow peaks and in dips. Those at the Fermi level are averaged over about 0.1 eV, so beside a steep edge they take in its tail.", "The rest of the states lies in shells that aren't named, such as most elements' outer s, or in no orbital, as between the atoms. Most metals' empty p shells aren't projected on, so their neighbours' counts and shares take in part of that weight.", "The d shell of La is wide enough to take in part of the neighbours' states, so its weight in the filled states and at the Fermi level can be too high.", "The f shell of La is empty in the free atom, so its count is mixed in from other states, and its weight in the filled states and at the Fermi level depends much on the projection.", "These states are calculated without spin–orbit coupling, which would split Pt 5d.", "The remaining notes are on the crystal's structure and ground state.", "r²SCAN can give a metal moments that are too large, or that the real one lacks, and can choose the wrong order."], "values": {"filled_shells": {"La 5d": {"electrons_per_atom": 2.2, "centre_eV": -3.19, "lower_mark_eV": -5.7, "upper_mark_eV": -0.8}, "La 4f": {"electrons_per_atom": 0.2, "centre_eV": -2.08, "lower_mark_eV": -4.5, "upper_mark_eV": -0.4}, "Ni 3d": {"electrons_per_atom": 8.8, "centre_eV": -1.78, "lower_mark_eV": -3.8, "upper_mark_eV": -0.5}, "Pt 5d": {"electrons_per_atom": 9.0, "centre_eV": -3.59, "lower_mark_eV": -5.3, "upper_mark_eV": -1.2}}, "states_at_the_fermi_level_per_eV_per_atom": 0.64, "mean_states_per_eV_per_atom_in_ranges_from_the_fermi_level": {"−1.5 to 0 eV": 1.75, "−0.3 to 0 eV": 0.81, "0 to 0.3 eV": 0.61, "0 to 1.5 eV": 0.51}, "shares_at_the_fermi_level_percent": {"Ni 3d": 61, "Pt 5d": 17, "La 5d": 6, "La 4f": 1, "the rest": 15}, "states_at_the_fermi_level_per_eV_per_atom_of_its_element": {"La 5d": 0.22, "La 4f": 0.047, "Ni 3d": 0.78, "Pt 5d": 0.33}}, "structure": {"cell": {"a": 5.412, "b": 8.687, "c": 4.047}, "sites": [["La", "2a", 0, 0, 0], ["Ni", "2c", 0.5, 0, 0.5], ["Ni", "4i", 0, 0.3488, 0], ["Pt", "4f", 0.25, 0.25, 0.5]], "relaxed_in": "r²SCAN", "starting_structure": "a guess, made by putting other elements into another crystal's structure, and relaxing or resizing it with learned potentials"}, "ground_state": {"method": "r²SCAN", "program": "our DFT code", "energy_above_hull_meV_per_atom": 0, "magnetic_order": "ferromagnetic"}, "repeats": [{"of": "the analysis of the shells", "report": ["Our own script projected VASP's r²SCAN states of our DFT code's structure on free atoms' orbitals, made orthogonal by Löwdin's method, so counts and shares are approximate.", "Filled states per atom, of the shells that this analysis covers, with their centre, and in brackets their mean energies around the 10% and the 90% mark: La 5d, 2.2 electrons at −3.20 eV (−5.69 to −0.85); La 4f, 0.3 electrons at −2.12 eV (−4.49 to −0.45); Ni 3d, 8.8 electrons at −1.78 eV (−3.84 to −0.54); Pt 5d, 9.0 electrons at −3.59 eV (−5.34 to −1.23).", "Energies are from the Fermi level, and states are counted down to −12 eV, or −17 for La 5d. A shell may have gaps between its marks, and a little weight in a distant band can pull either one far out. The d shell of La is wide enough to take in part of its neighbours' states, so its count can be too high. The f shell of La is empty in the free atom, so what is counted in it is mixed in from other states, and depends much on the projection."]}, {"of": "the analysis of the Fermi level", "report": ["Our own script projected VASP's r²SCAN states of our DFT code's structure on free atoms' orbitals, made orthogonal by Löwdin's method, so counts and shares are approximate.", "States at the Fermi level, per eV and per atom of each element: La 5d 0.232, La 4f 0.050, Ni 3d 0.776 and Pt 5d 0.324. So the states there are 6% La 5d, 1% La 4f, 61% Ni 3d, 17% Pt 5d and 15% in other orbitals. The d shell of La is wide enough to take in part of its neighbours' states, so its share can be too high.", "All the states, of both spins, per eV and atom: 0.640 at the Fermi level. Below it they average 0.791 over 0.3 eV and 1.738 over 1.5 eV, and above it 0.617 and 0.512.", "Within 1.5 eV of the Fermi level, and averaged over about 0.1 eV, that density is highest (2.40) at −1.40 eV, and stays above half of that from −2.88 to −0.33 eV, which reaches beyond those 1.5 eV. It is lowest (0.35) at +1.05 eV."]}], "notes_on_the_results": {"notes": ["Within 1.5 eV of the Fermi level the density of states, per eV and atom and averaged over about 0.1 eV, is highest (2.36) at −1.40 eV. It stays above half of that from −2.88 to −0.33 eV, which reaches beyond those 1.5 eV. Within 1.5 eV of the Fermi level it is lowest (0.35) at +1.05 eV."]}, "run_times": {"this_property": ["Our DFT code, r²SCAN single point with density of states (6 atoms, 576 k-points, 3,136-point k-mesh for the density of states, spin-polarised): 40 s on 16 vCPUs (AMD EPYC)."]}}